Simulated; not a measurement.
{"material": "P4/mmm TiAlN₂(001) [rock salt (100)] on R-3m GeSb₂Te₄(0001)", "family": "metals on semiconductors and insulators", "design": {"substrate": "GeSb2Te4", "film": "TiAlN2", "fit": 1}, "method": "One abrupt interface between two stoichiometric slabs in vacuum, at 0 K, with the film strained to the substrate. Indices are on the axes of each space group's standard setting. Each crystal was relaxed beforehand in r²SCAN+rVV10 in VASP. The learned potential PET-MAD ranked its faces and endings, and with D3 chose the arrangement, and but for magnetic metals and some other magnets set the film's thinning and inner displacements and each slab's far face, which DFT holds as they are. r²SCAN+rVV10 in our DFT code (PAW, 480 eV, dipole correction) relaxed up to 6 Å on each side of the interface, and the same atoms of each slab alone, for up to three pairs of endings. The values are those of the pair with the highest work of separation less the cost of its two cuts, which is the potential's less what the bare slabs gain in DFT. Band edges are those of the unstrained bulk crystals in HSE06, plus any spin–orbit shift, lined up by the atoms' potentials in each slab's middle, and followed to the interface along any field there. The spin–orbit shifts of GeSb₂Te₄ are HSE06's own, on that build. They're how far the whole zone's edges move, against the mean potential, when the coupling is turned on.", "check_against_measurements": {"summary": "The barriers were compared with published measurements on 249 pairs, whatever face was measured and with a pair's two barriers related by its measured gap, and were 0.45 eV off for electrons and 0.53 for holes (root mean square), with the largest misses on wide gaps. Their differences between two substrates under one metal beat predicting none, though for electrons only narrowly without the gaps of over 5 eV, but those between two metals on one substrate didn't: they were 0.44 eV off against 0.38, though 70% of those measured at 0.2 eV or more had the right sign. The works were compared with those of 62 pairs, mostly from liquid drops on ceramics or glass and then raised by 28% (the median by which the solid metals' calculated surface energies exceed their liquids' measured surface tensions), and were 0.76 J/m² too high on average, most of all on nitrides, SiC and diamond, and their differences were worse than predicting none (1.04 against 0.54 J/m²). The dipole is unchecked. Where two metals' barriers were calculated to differ by 0.65 eV or more, the measured difference was typically a third of that, so a ranking of metals is the calculation's, and may not hold in real contacts. The 25 electron barriers that were calculated at 0.6 eV or less, with 1.5 eV or more for holes, were 0.5 eV too low on average. About a fifth of the library was added after this comparison: most of its magnets, ordered alloys and semimetals, every crystal of over 24 atoms, and those with Pr, Nd or a noble gas. Eleven electron barriers with those metals, seven of them Cr's, were then 0.77 eV off, or 0.43 without Cr on BN, which was 2.2 eV too low. Three more were stopped unfinished.", "properties": {"electron barrier": {"bar": "missed, with an error in a change of substrate of 0.63 eV, against a bar of 0.40 and 1.31 for predicting no change", "least_change_taken_as_resolved": "0.65 eV"}, "hole barrier": {"bar": "missed, with an error in a change of substrate of 0.80 eV, against a bar of 0.40 and 1.71 for predicting no change", "least_change_taken_as_resolved": "0.8 eV"}}, "failed": {"a barrier's change between two metals on one substrate": "an error of 0.44 eV, against a bar of 0.40 and 0.38 for predicting no change", "work of separation": "an error in a change of 1.04 J/m², against a bar of 0.45 and 0.54 for predicting no change"}}, "known_limit": "Against measurements of liquid metals on crystals with a gap, this method's works of separation did worse than predicting no change. They are those of ideal, clean faces, and can be many times the measured ones, above all on diamond, SiC and nitrides. Our DFT code often warns that a k-mesh, which is shifted off Γ, lacks the crystal's symmetry. For 107 bulk crystals with that warning, the HSE06 gaps were within 0.1 eV of VASP's. Its effect on the slabs is untested.", "warnings": ["Under this face, TiAlN₂'s ordered cell has planes with unlike shares of Al and Ti, where a random alloy's are alike. So its bare levels and the values belong to this ordering and ending, and needn't be the alloy's.", "GeSb₂Te₄ is a small ordered cell, which stands for a crystal whose mixed atoms are usually disordered. Its gap and band edges may differ from a random one's by a few tenths of an eV.", "TiAlN₂ is a small ordered cell, which stands for a crystal whose mixed atoms are usually disordered.", "Nothing tests how far the two crystals would react in time, or whether this interface could be grown. Other faces, endings or oxygen contents can give very different values."], "caution": "Some of these results are doubtful; see the notes after them.", "substrate": {"formula": "GeSb2Te4", "space_group": "R-3m", "lattice_lengths_A": [4.26, 4.26, 41.25], "face": "(0001)", "cells_in_the_ending": 1, "outer_planes_before_relaxing": "Te, Sb at 1.7 Å", "on_the_relaxed_bare_face": "each element's outermost atom lies at a depth of 0.0 Å for Te, 1.7 Å for Sb and 5.4 Å for Ge", "hse06_gap_eV": 0.12, "r2scan_rvv10_gap_without_spin_orbit_coupling_eV": 0.31, "spin_orbit_coupling_included": true, "bare_ionisation_energy_eV": 4.61, "bare_electron_affinity_eV": 4.48}, "film": {"formula": "TiAlN2", "space_group": "P4/mmm", "lattice_lengths_A": [2.923, 2.923, 4.207], "face": "(001)", "cells_in_the_ending": 1, "outer_planes_before_relaxing": "TiN, AlN at 2.1 Å", "on_the_relaxed_bare_face": "each element's outermost atom lies at a depth of 0.0 Å for N, 0.0 Å for Ti and 2.1 Å for Al", "note": "The lattice lengths are the unstrained crystal's, and the bare levels the strained film's.", "bare_work_function_eV": 1.7}, "fit": "9 cells of TiAlN₂(001) on 5 of GeSb₂Te₄(0001), with [110] along [1-210], in 78.6 Å² and 178 atoms; the film is strained by +3.0% and −0.9% in the plane and −0.4% along its normal", "values": {"electron_barrier_eV": null, "hole_barrier_eV": null, "work_of_separation_J_per_m2": 0.94, "shortest_distance_across_A": 2.93, "interface_dipole_eV": null}, "standard_errors": {"electron_barrier_eV": null, "hole_barrier_eV": null, "interface_dipole_eV": null}, "definitions": {"electron_barrier_eV": "The substrate's conduction edge less the Fermi level.", "hole_barrier_eV": "The Fermi level less the substrate's valence edge.", "work_of_separation_J_per_m2": "The energy to part the interface into two relaxed slabs, with the film still strained.", "shortest_distance_across_A": "The shortest distance between an atom of the substrate and one of the film.", "interface_dipole_eV": "How far joining raises the film's levels against the substrate's, from where a common vacuum level puts them.", "standard_errors": "Rough allowances for tied endings, a field in a slab, charge in r²SCAN's bands or a semimetal's gap on the k-mesh. They aren't statistical, and leave out the method's own error."}, "search": ["the learned potential PET-MAD, with D3's dispersion, relaxed 32 placings of 2 pairs of endings, and has a work of separation of 1.07 J/m² for this one", "GeSb₂Te₄ ends, before relaxing and in one cell of its face, in Te, Sb at 1.7 Å", "TiAlN₂ ends, before relaxing and in one cell of its face, in TiN, AlN at 2.1 Å", "TiAlN₂'s indices are on its ordered cell's axes, and its (001) is the (100) face of its parent rock salt"], "other_endings": null, "bonding": "shortest distance across 2.93 Å (Ti–Te, the film's atom first); contacts within 1.17 times their covalent radii and 0.7 Å of both atoms' shortest: Ti–Te 10.2 per nm² at 2.93–3.47 Å", "structure": {"cell_A": [[4.26, 0.0, 0.0], [-2.13, 18.446, 0.0], [0.0, 0.0, 51.2]], "symbols": "Te Sb Te Ge Te Sb Te Te Sb Te Ge Te Sb Te Te Sb Te Ge Te Sb Te Te Sb Te Ge Te Sb Te Te Sb Te Ge Te Sb Te Te Sb Te Ge Te Sb Te Te Sb Te Ge Te Sb Te Te Sb Te Ge Te Sb Te Te Sb Te Ge Te Sb Te Te Sb Te Ge Te Sb Te Al N Ti N Al N Ti N Al N Ti N Al N Ti N Al N Ti N Al N Ti N Al N Ti N Al N Ti N Al N Ti N Al N Ti N Al N Ti N Al N Ti N Al N Ti N Al N Ti N Al N Ti N Al N Ti N Al N Ti N Al N Ti N Al N Ti N Al N Ti N Al N Ti N Al N Ti N Al N Ti N Al N Ti N Al N Ti N Al N Ti N Al N Ti N", "substrate_atoms": 70, "positions_from_the_learned_potential_A": [[0.0, 2.46, 6.69], [2.14, 1.23, 8.39], [0.0, 0.0, 10.4], [-0.0, 2.46, 12.05], [2.13, 1.23, 13.74], [2.13, 3.69, 15.75], [-0.0, 2.46, 17.45], [2.13, 1.23, 20.41], [0.0, 0.0, 22.11], [0.0, 2.46, 24.12], [2.13, 1.23, 25.8], [2.04, 3.66, 27.54], [0.01, 2.47, 29.44], [1.92, 1.28, 31.29], [2.13, 6.15, 6.69], [0.01, 4.92, 8.39], [2.13, 3.69, 10.4], [2.13, 6.15, 12.05], [-0.0, 4.92, 13.74], [-0.0, 7.38, 15.75], [2.13, 6.15, 17.45], [-0.0, 4.92, 20.41], [2.13, 3.69, 22.11], [2.13, 6.15, 24.12], [-0.0, 4.92, 25.8], [0.05, 7.4, 27.55], [2.19, 6.16, 29.46], [0.13, 4.99, 31.21], [0.0, 9.84, 6.69], [2.14, 8.61, 8.39], [0.0, 7.38, 10.4], [-0.0, 9.84, 12.05], [2.13, 8.61, 13.74], [2.13, 11.07, 15.75], [-0.0, 9.84, 17.45], [2.13, 8.61, 20.41], [0.0, 7.38, 22.11], [0.0, 9.84, 24.12], [2.13, 8.61, 25.8], [2.19, 11.03, 27.59], [-0.03, 9.8, 29.47], [2.24, 8.49, 31.23], [2.13, 13.53, 6.69], [0.01, 12.3, 8.39], [2.13, 11.07, 10.4], [2.13, 13.53, 12.05], [-0.0, 12.3, 13.74], [-0.0, 14.76, 15.75], [2.13, 13.53, 17.45], [-0.0, 12.3, 20.41], [2.13, 11.07, 22.11], [2.13, 13.53, 24.12], [-0.0, 12.3, 25.8], [-0.09, 14.77, 27.63], [2.19, 13.49, 29.49], [-0.21, 12.24, 31.33], [0.0, 17.22, 6.69], [2.14, 15.99, 8.39], [0.0, 14.76, 10.4], [-0.0, 17.22, 12.05], [2.13, 15.99, 13.74], [2.13, 18.45, 15.75], [-0.0, 17.22, 17.45], [2.13, 15.99, 20.41], [0.0, 14.76, 22.11], [0.0, 17.22, 24.12], [2.13, 15.99, 25.8], [0.04, 0.02, 27.58], [-0.08, 17.25, 29.5], [2.22, 15.95, 31.24], [-1.39, 17.92, 44.42], [0.73, 17.92, 44.51], [0.74, 17.91, 42.37], [-1.39, 17.91, 42.36], [-1.39, 17.92, 40.3], [0.74, 17.92, 40.3], [0.74, 17.91, 38.23], [-1.39, 17.91, 38.25], [-1.39, 17.91, 36.17], [0.74, 17.91, 36.18], [0.74, 17.91, 34.14], [-1.39, 17.92, 34.2], [0.74, 3.57, 44.42], [2.86, 3.57, 44.51], [2.87, 3.57, 42.37], [0.74, 3.57, 42.36], [0.74, 3.57, 40.3], [2.87, 3.57, 40.3], [2.87, 3.57, 38.23], [0.74, 3.57, 38.24], [0.74, 3.57, 36.16], [2.87, 3.58, 36.17], [2.87, 3.57, 34.13], [0.74, 3.55, 34.19], [2.87, 1.52, 44.42], [0.73, 1.52, 44.51], [0.74, 1.52, 42.37], [2.87, 1.52, 42.36], [2.87, 1.52, 40.3], [0.74, 1.52, 40.3], [0.74, 1.52, 38.23], [2.87, 1.52, 38.25], [2.88, 1.52, 36.18], [0.75, 1.51, 36.18], [0.76, 1.51, 34.11], [2.91, 1.52, 34.23], [0.74, 7.67, 44.42], [2.86, 7.67, 44.51], [2.87, 7.67, 42.37], [0.74, 7.67, 42.36], [0.74, 7.67, 40.3], [2.87, 7.67, 40.3], [2.86, 7.67, 38.23], [0.73, 7.67, 38.24], [0.73, 7.66, 36.15], [2.86, 7.67, 36.16], [2.85, 7.67, 34.08], [0.71, 7.67, 34.17], [2.87, 5.62, 44.42], [0.73, 5.62, 44.51], [0.74, 5.62, 42.37], [2.87, 5.62, 42.36], [2.87, 5.62, 40.3], [0.74, 5.62, 40.3], [0.73, 5.62, 38.23], [2.86, 5.62, 38.24], [2.86, 5.63, 36.15], [0.72, 5.62, 36.16], [0.71, 5.61, 34.08], [2.83, 5.62, 34.17], [0.74, 11.77, 44.42], [2.86, 11.77, 44.51], [2.87, 11.77, 42.37], [0.74, 11.77, 42.36], [0.74, 11.77, 40.3], [2.87, 11.77, 40.3], [2.87, 11.77, 38.23], [0.74, 11.77, 38.25], [0.74, 11.77, 36.18], [2.88, 11.77, 36.18], [2.89, 11.78, 34.12], [0.77, 11.76, 34.23], [2.87, 9.72, 44.42], [0.73, 9.72, 44.51], [0.74, 9.72, 42.37], [2.87, 9.72, 42.36], [2.87, 9.72, 40.3], [0.74, 9.72, 40.3], [0.74, 9.71, 38.23], [2.87, 9.72, 38.24], [2.87, 9.72, 36.17], [0.74, 9.71, 36.17], [0.74, 9.72, 34.14], [2.88, 9.74, 34.2], [0.74, 15.87, 44.42], [-1.4, 15.87, 44.51], [-1.39, 15.86, 42.37], [0.74, 15.86, 42.36], [0.74, 15.87, 40.3], [-1.39, 15.87, 40.3], [-1.4, 15.87, 38.23], [0.74, 15.87, 38.25], [0.73, 15.86, 36.17], [-1.4, 15.86, 36.18], [-1.41, 15.87, 34.1], [0.71, 15.87, 34.19], [-1.39, 13.82, 44.42], [0.73, 13.82, 44.51], [0.74, 13.82, 42.37], [-1.39, 13.82, 42.36], [-1.39, 13.82, 40.3], [0.74, 13.82, 40.3], [0.74, 13.82, 38.23], [-1.39, 13.82, 38.25], [-1.39, 13.82, 36.17], [0.73, 13.82, 36.17], [0.73, 13.82, 34.12], [-1.41, 13.82, 34.2]], "relaxed_positions_A": [[0.0, 2.46, 6.69], [2.14, 1.23, 8.39], [0.0, 0.0, 10.4], [0.0, 2.46, 12.05], [2.13, 1.23, 13.74], [2.13, 3.69, 15.75], [0.0, 2.46, 17.45], [2.13, 1.23, 20.41], [0.0, 0.0, 22.11], [0.0, 2.46, 24.12], [2.13, 1.23, 25.8], [2.09, 3.66, 27.5], [0.07, 2.47, 29.41], [1.99, 1.26, 31.27], [2.13, 6.15, 6.69], [0.01, 4.92, 8.39], [2.13, 3.69, 10.4], [2.13, 6.15, 12.05], [0.0, 4.92, 13.74], [0.0, 7.38, 15.75], [2.13, 6.15, 17.45], [0.0, 4.92, 20.41], [2.13, 3.69, 22.11], [2.13, 6.15, 24.12], [0.0, 4.92, 25.8], [0.03, 7.38, 27.5], [2.15, 6.17, 29.43], [0.07, 4.97, 31.19], [0.0, 9.84, 6.69], [2.14, 8.61, 8.39], [0.0, 7.38, 10.4], [0.0, 9.84, 12.05], [2.13, 8.61, 13.74], [2.13, 11.07, 15.75], [0.0, 9.84, 17.45], [2.13, 8.61, 20.41], [0.0, 7.38, 22.11], [0.0, 9.84, 24.12], [2.13, 8.61, 25.8], [2.15, 11.03, 27.53], [-0.07, 9.82, 29.43], [2.2, 8.52, 31.21], [2.13, 13.53, 6.69], [0.01, 12.3, 8.39], [2.13, 11.07, 10.4], [2.13, 13.53, 12.05], [0.0, 12.3, 13.74], [0.0, 14.76, 15.75], [2.13, 13.53, 17.45], [0.0, 12.3, 20.41], [2.13, 11.07, 22.11], [2.13, 13.53, 24.12], [0.0, 12.3, 25.8], [-0.05, 14.76, 27.54], [2.22, 13.51, 29.45], [-0.19, 12.26, 31.3], [0.0, 17.22, 6.69], [2.14, 15.99, 8.39], [0.0, 14.76, 10.4], [0.0, 17.22, 12.05], [2.13, 15.99, 13.74], [2.13, 18.45, 15.75], [0.0, 17.22, 17.45], [2.13, 15.99, 20.41], [0.0, 14.76, 22.11], [0.0, 17.22, 24.12], [2.13, 15.99, 25.8], [0.02, -0.0, 27.54], [-0.09, 17.25, 29.47], [2.21, 15.94, 31.2], [-1.39, 17.91, 44.45], [0.73, 17.91, 44.54], [0.74, 17.91, 42.4], [-1.39, 17.91, 42.39], [-1.39, 17.91, 40.33], [0.74, 17.91, 40.33], [0.74, 17.91, 38.24], [-1.39, 17.91, 38.26], [-1.39, 17.91, 36.15], [0.74, 17.9, 36.17], [0.74, 17.91, 34.11], [-1.39, 17.91, 34.17], [0.74, 3.57, 44.45], [2.86, 3.56, 44.54], [2.87, 3.56, 42.4], [0.74, 3.56, 42.39], [0.74, 3.57, 40.33], [2.87, 3.57, 40.33], [2.87, 3.57, 38.24], [0.74, 3.57, 38.26], [0.74, 3.57, 36.15], [2.87, 3.57, 36.17], [2.87, 3.56, 34.11], [0.74, 3.55, 34.17], [2.87, 1.52, 44.45], [0.73, 1.52, 44.54], [0.74, 1.51, 42.4], [2.87, 1.51, 42.39], [2.87, 1.52, 40.33], [0.74, 1.52, 40.33], [0.74, 1.52, 38.24], [2.87, 1.52, 38.26], [2.88, 1.52, 36.17], [0.75, 1.51, 36.18], [0.76, 1.51, 34.08], [2.9, 1.52, 34.21], [0.74, 7.67, 44.45], [2.86, 7.66, 44.54], [2.87, 7.66, 42.4], [0.74, 7.66, 42.39], [0.74, 7.66, 40.33], [2.87, 7.66, 40.33], [2.87, 7.66, 38.24], [0.74, 7.66, 38.26], [0.73, 7.65, 36.14], [2.87, 7.66, 36.16], [2.86, 7.67, 34.06], [0.72, 7.66, 34.15], [2.87, 5.62, 44.45], [0.73, 5.61, 44.54], [0.74, 5.61, 42.4], [2.87, 5.61, 42.39], [2.87, 5.61, 40.33], [0.74, 5.61, 40.33], [0.74, 5.62, 38.24], [2.87, 5.62, 38.26], [2.86, 5.62, 36.14], [0.73, 5.62, 36.16], [0.72, 5.6, 34.05], [2.85, 5.62, 34.15], [0.74, 11.77, 44.45], [2.86, 11.76, 44.54], [2.87, 11.76, 42.4], [0.74, 11.76, 42.39], [0.74, 11.76, 40.33], [2.87, 11.76, 40.33], [2.87, 11.76, 38.24], [0.74, 11.76, 38.26], [0.75, 11.77, 36.17], [2.88, 11.77, 36.18], [2.89, 11.77, 34.08], [0.77, 11.75, 34.21], [2.87, 9.72, 44.45], [0.73, 9.71, 44.54], [0.74, 9.71, 42.4], [2.87, 9.71, 42.39], [2.87, 9.71, 40.33], [0.74, 9.71, 40.33], [0.74, 9.71, 38.24], [2.87, 9.71, 38.26], [2.87, 9.71, 36.16], [0.75, 9.7, 36.17], [0.75, 9.71, 34.12], [2.89, 9.73, 34.18], [0.74, 15.87, 44.45], [-1.4, 15.86, 44.54], [-1.39, 15.86, 42.4], [0.74, 15.86, 42.39], [0.74, 15.86, 40.33], [-1.39, 15.86, 40.33], [-1.39, 15.86, 38.24], [0.74, 15.86, 38.26], [0.73, 15.86, 36.15], [-1.4, 15.86, 36.17], [-1.41, 15.86, 34.06], [0.72, 15.86, 34.16], [-1.39, 13.82, 44.45], [0.73, 13.81, 44.54], [0.74, 13.81, 42.4], [-1.39, 13.81, 42.39], [-1.39, 13.81, 40.33], [0.74, 13.81, 40.33], [0.74, 13.81, 38.24], [-1.39, 13.81, 38.26], [-1.39, 13.82, 36.15], [0.74, 13.82, 36.17], [0.74, 13.81, 34.09], [-1.4, 13.82, 34.17]], "largest_force_eV_per_A": 0.019}, "notes_on_the_results": {"warnings": ["Spin–orbit coupling may close or invert GeSb₂Te₄'s gap, so its edges may be out by a few tenths of an eV.", "The Fermi level has reached r²SCAN's own conduction band, whose carriers hold it back, so the barriers are less sure. The edges are read just behind the relaxed atoms.", "The comparison with measurements had no search of the whole zone, and took every spin–orbit shift from r²SCAN, so it doesn't test how the edges of GeSb₂Te₄ are found here."], "why_null": "Values of electron_barrier_eV, hole_barrier_eV, interface_dipole_eV and other_endings that aren't known to be sound are left out."}, "run_times": ["structure search with the learned potential PET-MAD and D3 (178 atoms): 213 s on 16 vCPUs (AMD EPYC).", "r²SCAN+rVV10 potentials and edges of a bulk crystal in our DFT code (7 atoms): 18 s on 16 vCPUs (Intel Xeon).", "HSE06 band edges of a bulk crystal in our DFT code (7 atoms): 31 s on 16 vCPUs (AMD EPYC).", "r²SCAN+rVV10 relaxation of a slab in our DFT code, 5 runs (70 to 178 atoms): 114 to 996 s each on 16 vCPUs (AMD EPYC, Intel Xeon).", "r²SCAN+rVV10 single point of a slab in our DFT code, 5 runs (70 to 178 atoms): 108 to 837 s each on 16 vCPUs (Intel Xeon).", "HSE06 band edges of GeSb₂Te₄, at listed points and over the zone, in our DFT code (7 atoms): 35 s on 16 vCPUs (Intel Xeon).", "HSE06 band edges of GeSb₂Te₄ over the zone, without and with spin–orbit coupling, each started from r²SCAN, in our DFT code (7 atoms): 131 s on 16 vCPUs (Intel Xeon)."]}